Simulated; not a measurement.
{"subject": "Diffusion of Ir's own atoms along the Σ5 (210)[001] symmetric tilt boundary of Ir (fcc)", "series": ["Solutes and the host's own atoms diffusing along the Σ5 (210)[001] symmetric tilt boundary of Ir (fcc), in which the moving element changes", "Diffusion of the host's own atoms along grain boundaries of Ir (fcc), in which the boundary changes", "Diffusion of the host's own atoms along the Σ5 (210)[001] symmetric tilt boundary of metals, in which the host changes"], "method": "Plane-wave PAW r²SCAN, at a cutoff of 570 eV, with no spin–orbit coupling, zero-point energy, tunnelling or entropy. The periodic cell has 150 sites and one defect, 8.6 Å from its images. Its size is fixed, as are the atoms at its second boundary, 13.3 Å away. The perfect crystal's cell has 108 sites, and meshes that are about as dense. A learned potential proposed the defect's forms and the hops between them, some of several atoms at once, within about 4.5 Å of the boundary. An optimiser of ours then relaxed on r²SCAN's forces the forms that might be lowest, and the forms and saddles of the lowest routes, aiming at 0.03 eV/Å, on 5 k-points and with a Gaussian smearing of 0.25 eV. Those runs had no spin. Hops in which atoms pass from site to site in a ring round the cell were left out. Each relaxed hop was traced from end to end, in steps that move no atom by more than about 1 Å, so a short one may have no points but its ends and its top. No frequencies were calculated. Each energy is a single point on 25 k-points, with a search for lower electronic states, extrapolated from a smearing of 0.15 eV. There the program solves a few k-points and interpolates to the rest, and the search's trials take a coarser mesh. The other methods are such single points on r²SCAN's deciding structures, on 25 k-points, scaled to their own volume of Ir: PBEsol (330 eV, lengths × 0.9959) and RPBE (330 eV, lengths × 1.011). Lengths, charges and moments are r²SCAN's. A route is a chain of hops that carries the defect on without end, at least partly along the named direction, and its migration barrier is its highest point over that defect's lowest form. An activation energy adds the cost of forming that defect, with the host's atoms taken from or given to the perfect crystal.", "known_errors": "In random cases without a gap, a second search, twice as hard and on another potential, changed the easiest direction's value by 0.03 eV on average (2% of the mean value), and by over 0.1 eV in 4 of 32, and the other direction's by 0.02 eV on average (1% of the mean value), and by over 0.1 eV in 3 of 32. In tests, mostly of metals' grain boundaries, a new search in a cell of about twice the area changed the easiest direction's value by 0.15 eV on average (8% of the mean value), and by over 0.1 eV in 7 of 12, and the other direction's by 0.13 eV on average (6% of the mean value), and by over 0.1 eV in 3 of 11. One ordered boundary or interface at 0 K isn't a real one, which is more disordered and has many routes.", "lab_check": "This sort missed its lab check, of activation energies in metals. Differences between guests in one metal were off by 0.41 eV, or 148% of their measured size. Differences between metals' self-diffusion were off by 0.50 eV, or 54% of their measured size. Most guests' measurements are of the triple product, which includes segregation, and were compared with the route's top over the guest in the perfect crystal. The median of three of our higher-energy boundaries stood for a polycrystal. Each was taken in its easiest direction, though a real polycrystal needs the harder ones too.", "clean_boundary": {"method": "r²SCAN", "crystal": "fcc", "sigma": 5, "disorientation_deg": 36.87, "energy_J_m2": 1.634, "excess_volume_A": 0.4, "work_of_separation_J_m2": 5.07, "roomiest_hole_radius_A": 2.25, "roomiest_hole_radius_in_the_bulk_A": 1.92, "repeat_in_coincidence_cells": 1, "found_by": "A search of 5,099 trials on interatomic potentials, ranked by the learned PET-MAD, varied the grains' slide, the boundary's number of atoms and its repeat, at the crystal's composition. r²SCAN relaxed the lowest candidates, and this is the lowest of those that ended soundly, or the simplest that ties with it."}, "in_the_perfect_crystal": [{"defect": "the Ir vacancy", "searched": {"PET-MAD": {"starts": 5, "forms": 1, "paths": 1}, "r²SCAN": {"forms": 1, "paths": 1}}, "forms": [{"form": "A", "emptiest_Ir_site_before_it_was_emptied": {"neighbours_A": {"Ir": [2.72, 2.72, 2.72, 2.72, 2.72, 2.72, 2.72, 2.72, 2.72, 2.72, 2.72, 2.72]}, "next_atom_beyond_those_A": 3.84, "Voronoi_volume_A3": 14.2}, "nearest_atom_to_that_site_now_A": 2.68, "over_the_lowest_form_eV": {"r²SCAN": 0.0}}], "formation_energy_eV": {"r²SCAN": 1.67, "PBEsol": 1.91, "RPBE": 1.58}, "main_hops": [{"hop": 1, "between_forms": ["A", "A"], "atoms_that_move_A": [["Ir", 2.64]], "Ir_at_the_top": {"neighbours_A": {"Ir": [2.49, 2.49, 2.49, 2.49, 2.9, 2.9, 2.9, 2.91]}, "next_atom_beyond_those_A": 3.6, "Voronoi_volume_A3": 17.7, "Bader_charge_e": 0.09}, "top_over_its_two_ends_eV": {"r²SCAN": [2.66, 2.66]}, "top_over_the_lowest_form_eV": {"r²SCAN": 2.66}}], "lowest_route_in_any_direction": {"hops_in_a_repeat": 1, "repeat_A": 2.72, "highest_hop": 1, "migration_barrier_eV": {"r²SCAN": 2.66, "PBEsol": 2.8, "RPBE": 2.49}}}, {"defect": "the Ir interstitial", "searched": {"PET-MAD": {"starts": 36, "forms": 2, "paths": 62}, "r²SCAN": {"forms": 2, "paths": 1}}, "forms": [{"form": "A", "Ir_atom_farthest_off_a_site": {"neighbours_A": {"Ir": [2.2, 2.39, 2.39, 2.4, 2.4, 2.76, 2.89, 2.91, 2.91, 2.93]}, "next_atom_beyond_those_A": 3.8, "Voronoi_volume_A3": 12.7, "from_the_nearest_Ir_site_A": 1.1, "Bader_charge_e": -0.03}, "host_atoms_well_off_their_sites": 2, "over_the_lowest_form_eV": {"r²SCAN": 0.0}}, {"form": "B", "Ir_atom_farthest_off_a_site": {"neighbours_A": {"Ir": [2.22, 2.22, 2.22, 2.22]}, "next_atom_beyond_those_A": 3.19, "Voronoi_volume_A3": 13.6, "from_the_nearest_Ir_site_A": 1.66, "Bader_charge_e": 0.2}, "host_atoms_well_off_their_sites": 1, "over_the_lowest_form_eV": {"r²SCAN": 1.78}}], "formation_energy_eV": {"r²SCAN": 9.38, "PBEsol": 9.79, "RPBE": 8.62}, "main_hops": [{"hop": 1, "between_forms": ["A", "A"], "atoms_that_move_A": [["Ir", 1.17], ["Ir", 0.82], ["Ir", 0.81]], "Ir_at_the_top": {"neighbours_A": {"Ir": [2.23, 2.32, 2.36, 2.36, 2.41, 2.56]}, "next_atom_beyond_those_A": 2.98, "Voronoi_volume_A3": 12.6, "Bader_charge_e": 0.02}, "top_over_its_two_ends_eV": {"r²SCAN": [0.09, 0.09]}, "top_over_the_lowest_form_eV": {"r²SCAN": 0.09}}], "lowest_route_in_any_direction": {"hops_in_a_repeat": 2, "repeat_A": 3.84, "highest_hop": 1, "migration_barrier_eV": {"r²SCAN": 0.09, "PBEsol": 0.12, "RPBE": 0.1}}}], "at_the_boundary": [{"defect": "the Ir vacancy", "searched": {"PET-MAD": {"starts": 42, "forms": 12, "paths": 53}, "r²SCAN": {"forms": 11, "paths": 4, "further_tops_looked_at": 5}}, "forms": [{"form": "A", "emptiest_Ir_site_before_it_was_emptied": {"height_A": 3.71, "neighbours_A": {"Ir": [2.64, 2.69, 2.69, 2.7, 2.7, 2.71, 2.72, 2.72, 2.74, 2.74, 2.77, 2.77]}, "next_atom_beyond_those_A": 3.79, "Voronoi_volume_A3": 14.2}, "nearest_atom_to_that_site_now_A": 2.49, "over_the_lowest_form_eV": {"r²SCAN": 0.0}}, {"form": "B", "emptiest_Ir_site_before_it_was_emptied": {"height_A": 1.23, "neighbours_A": {"Ir": [2.41, 2.62, 2.62, 2.63, 2.64, 2.69, 2.69, 2.81, 2.87, 2.87]}, "next_atom_beyond_those_A": 3.68, "Voronoi_volume_A3": 15.0}, "nearest_atom_to_that_site_now_A": 2.21, "over_the_lowest_form_eV": {"r²SCAN": 0.05}}, {"form": "C", "emptiest_Ir_site_before_it_was_emptied": {"height_A": 1.17, "neighbours_A": {"Ir": [2.41, 2.62, 2.62, 2.62, 2.64, 2.69, 2.69, 2.83, 2.85, 2.85]}, "next_atom_beyond_those_A": 3.68, "Voronoi_volume_A3": 14.9}, "nearest_atom_to_that_site_now_A": 2.21, "over_the_lowest_form_eV": {"r²SCAN": 0.05}}, {"form": "D", "emptiest_Ir_site_before_it_was_emptied": {"height_A": 2.75, "neighbours_A": {"Ir": [2.62, 2.62, 2.71, 2.71, 2.71, 2.72, 2.74, 2.74, 2.74, 2.74, 2.74, 2.92]}, "next_atom_beyond_those_A": 3.82, "Voronoi_volume_A3": 14.3}, "nearest_atom_to_that_site_now_A": 2.44, "over_the_lowest_form_eV": {"r²SCAN": 0.12}}, {"form": "E", "emptiest_Ir_site_before_it_was_emptied": {"height_A": 4.45, "neighbours_A": {"Ir": [2.69, 2.69, 2.69, 2.71, 2.71, 2.72, 2.72, 2.73, 2.73, 2.75, 2.76, 2.76]}, "next_atom_beyond_those_A": 3.68, "Voronoi_volume_A3": 14.2}, "nearest_atom_to_that_site_now_A": 2.65, "over_the_lowest_form_eV": {"r²SCAN": 0.37}}, {"form": "F", "emptiest_Ir_site_before_it_was_emptied": {"height_A": 1.84, "neighbours_A": {"Ir": [2.62, 2.69, 2.69, 2.74, 2.74, 2.74, 2.75, 2.77, 2.77, 2.8, 2.8]}, "next_atom_beyond_those_A": 3.74, "Voronoi_volume_A3": 15.5}, "nearest_atom_to_that_site_now_A": 2.48, "over_the_lowest_form_eV": {"r²SCAN": 0.48}}, {"form": "G", "emptiest_Ir_site_before_it_was_emptied": {"height_A": 1.9, "neighbours_A": {"Ir": [2.63, 2.69, 2.69, 2.73, 2.74, 2.74, 2.75, 2.77, 2.77, 2.8, 2.8]}, "next_atom_beyond_those_A": 3.74, "Voronoi_volume_A3": 15.5}, "nearest_atom_to_that_site_now_A": 2.47, "over_the_lowest_form_eV": {"r²SCAN": 0.51}}, {"form": "H", "emptiest_Ir_site_before_it_was_emptied": {"height_A": 1.23, "neighbours_A": {"Ir": [2.41, 2.62, 2.62, 2.63, 2.64, 2.69, 2.69, 2.81, 2.87, 2.87]}, "next_atom_beyond_those_A": 3.68, "Voronoi_volume_A3": 15.0}, "nearest_atom_to_that_site_now_A": 1.9, "host_atoms_well_off_their_sites": 1, "over_the_lowest_form_eV": {"r²SCAN": 0.8}}], "formation_energy_eV": {"r²SCAN": 1.32, "PBEsol": 1.46, "RPBE": 1.25}, "main_hops": [{"hop": 1, "between_forms": ["C", "F"], "atoms_that_move_A": [["Ir", 2.75]], "Ir_at_the_top": {"height_A": 1.12, "neighbours_A": {"Ir": [2.46, 2.54, 2.58, 2.59, 2.8, 2.88]}, "next_atom_beyond_those_A": 3.17, "Voronoi_volume_A3": 18.7, "Bader_charge_e": 0.04}, "top_over_its_two_ends_eV": {"r²SCAN": [1.29, 0.86]}, "top_over_the_lowest_form_eV": {"r²SCAN": 1.34}}, {"hop": 2, "between_forms": ["C", "F"], "atoms_that_move_A": [["Ir", 2.46]], "Ir_at_the_top": {"height_A": 0.92, "neighbours_A": {"Ir": [2.48, 2.48, 2.51, 2.58, 2.58, 2.88]}, "next_atom_beyond_those_A": 3.49, "Voronoi_volume_A3": 18.5, "Bader_charge_e": 0.03}, "top_over_its_two_ends_eV": {"r²SCAN": [1.56, 1.14]}, "top_over_the_lowest_form_eV": {"r²SCAN": 1.61}}], "lowest_route_along_[001]": {"hops_in_a_repeat": 2, "repeat_A": {"[001]": 3.84, "[1-20]": 0.0}, "highest_hop": 1, "migration_barrier_eV": {"r²SCAN": 1.34, "PBEsol": 1.36, "RPBE": 1.19}}, "lowest_route_along_[1-20]": {"hops_in_a_repeat": 2, "repeat_A": {"[001]": 1.92, "[1-20]": 4.3}, "highest_hop": 2, "migration_barrier_eV": {"r²SCAN": 1.61, "PBEsol": 1.76, "RPBE": 1.46}}}, {"defect": "the Ir interstitial", "searched": {"PET-MAD": {"starts": 100, "forms": 10, "paths": 106}, "r²SCAN": {"forms": 7, "paths": 2, "further_tops_looked_at": 4}}, "forms": [{"form": "A", "Ir_atom_farthest_off_a_site": {"height_A": 0.09, "neighbours_A": {"Ir": [2.39, 2.41, 2.52, 2.52, 2.55, 2.55, 2.62, 2.75, 2.75]}, "next_atom_beyond_those_A": 3.1, "Voronoi_volume_A3": 13.1, "from_the_nearest_Ir_site_A": 2.09, "Bader_charge_e": -0.1}, "host_atoms_well_off_their_sites": 1, "over_the_lowest_form_eV": {"r²SCAN": 0.0}}, {"form": "B", "Ir_atom_farthest_off_a_site": {"height_A": 0.03, "neighbours_A": {"Ir": [2.28, 2.4, 2.4, 2.53, 2.54, 2.83, 2.88, 2.89]}, "next_atom_beyond_those_A": 3.27, "Voronoi_volume_A3": 15.0, "from_the_nearest_Ir_site_A": 1.16, "Bader_charge_e": 0.03}, "host_atoms_well_off_their_sites": 2, "over_the_lowest_form_eV": {"r²SCAN": 0.87}}, {"form": "C", "Ir_atom_farthest_off_a_site": {"height_A": 0.07, "neighbours_A": {"Ir": [2.4, 2.43, 2.48, 2.51, 2.55, 2.56, 2.67, 2.76, 2.77]}, "next_atom_beyond_those_A": 3.09, "Voronoi_volume_A3": 13.3, "from_the_nearest_Ir_site_A": 2.1, "Bader_charge_e": -0.08}, "host_atoms_well_off_their_sites": 2, "over_the_lowest_form_eV": {"r²SCAN": 1.18}}, {"form": "D", "Ir_atom_farthest_off_a_site": {"height_A": 0.0, "neighbours_A": {"Ir": [2.4, 2.42, 2.48, 2.51, 2.55, 2.56, 2.67, 2.75, 2.77]}, "next_atom_beyond_those_A": 3.11, "Voronoi_volume_A3": 13.3, "from_the_nearest_Ir_site_A": 2.09, "Bader_charge_e": -0.08}, "host_atoms_well_off_their_sites": 2, "over_the_lowest_form_eV": {"r²SCAN": 1.28}}, {"form": "E", "Ir_atom_farthest_off_a_site": {"height_A": 0.25, "neighbours_A": {"Ir": [2.44, 2.53, 2.57, 2.58, 2.6, 2.62, 2.66, 2.74, 2.9, 2.99]}, "next_atom_beyond_those_A": 3.3, "Voronoi_volume_A3": 14.4, "from_the_nearest_Ir_site_A": 1.76, "Bader_charge_e": -0.03}, "host_atoms_well_off_their_sites": 4, "over_the_lowest_form_eV": {"r²SCAN": 2.85}}, {"form": "F", "Ir_atom_farthest_off_a_site": {"height_A": 0.33, "neighbours_A": {"Ir": [2.45, 2.53, 2.56, 2.59, 2.6, 2.63, 2.65, 2.73, 2.9, 2.96]}, "next_atom_beyond_those_A": 3.29, "Voronoi_volume_A3": 14.3, "from_the_nearest_Ir_site_A": 1.75, "Bader_charge_e": -0.02}, "host_atoms_well_off_their_sites": 4, "over_the_lowest_form_eV": {"r²SCAN": 2.94}}, {"form": "G", "Ir_atom_farthest_off_a_site": {"height_A": 1.47, "neighbours_A": {"Ir": [2.26, 2.39, 2.4, 2.44, 2.59, 2.73, 2.76]}, "next_atom_beyond_those_A": 3.14, "Voronoi_volume_A3": 14.5, "from_the_nearest_Ir_site_A": 1.2, "Bader_charge_e": 0.01}, "host_atoms_well_off_their_sites": 2, "over_the_lowest_form_eV": {"r²SCAN": 2.99}}], "formation_energy_eV": {"r²SCAN": 2.03, "PBEsol": 2.02, "RPBE": 1.8}, "main_hops": [{"hop": 1, "between_forms": ["A", "A"], "atoms_that_move_A": [["Ir", 2.16], ["Ir", 2.16]], "Ir_at_the_top": {"height_A": 0.53, "neighbours_A": {"Ir": [2.41, 2.45, 2.54, 2.56, 2.62, 2.71, 2.72, 2.79]}, "next_atom_beyond_those_A": 3.13, "Voronoi_volume_A3": 14.8, "Bader_charge_e": -0.01}, "top_over_its_two_ends_eV": {"r²SCAN": [1.1, 1.1]}, "top_over_the_lowest_form_eV": {"r²SCAN": 1.1}}, {"hop": 2, "between_forms": ["A", "A"], "atoms_that_move_A": [["Ir", 2.56], ["Ir", 2.41]], "Ir_at_the_top": {"height_A": 0.03, "neighbours_A": {"Ir": [2.32, 2.39, 2.39, 2.49, 2.49]}, "next_atom_beyond_those_A": 2.97, "Voronoi_volume_A3": 15.6, "Bader_charge_e": 0.06}, "top_over_its_two_ends_eV": {"r²SCAN": [1.54, 1.54]}, "top_over_the_lowest_form_eV": {"r²SCAN": 1.54}}], "lowest_route_along_[001]": {"hops_in_a_repeat": 1, "repeat_A": {"[001]": 3.84, "[1-20]": 0.0}, "highest_hop": 1, "migration_barrier_eV": {"r²SCAN": 1.1, "PBEsol": 1.17, "RPBE": 1.03}}, "lowest_route_along_[1-20]": {"hops_in_a_repeat": 1, "repeat_A": {"[001]": 1.92, "[1-20]": 4.3}, "highest_hop": 2, "migration_barrier_eV": {"r²SCAN": 1.54, "PBEsol": 1.68, "RPBE": 1.43}}}], "result": {"in the perfect crystal": {"carried_in_r²SCAN_by": "the Ir vacancy", "activation_energy_eV": {"r²SCAN": 4.33, "PBEsol": 4.71, "RPBE": 4.07}}, "along [001]": {"carried_in_r²SCAN_by": "the Ir vacancy", "activation_energy_eV": {"r²SCAN": 2.66, "PBEsol": 2.82, "RPBE": 2.44}}, "along [1-20]": {"carried_in_r²SCAN_by": "the Ir vacancy", "activation_energy_eV": {"r²SCAN": 2.93, "PBEsol": 3.22, "RPBE": 2.71}}, "easiest_direction_less_the_perfect_crystal_eV": {"r²SCAN": -1.67, "PBEsol": -1.89, "RPBE": -1.63}, "agreement": "The methods agree on the sign. In r²SCAN, PBEsol and RPBE the activation energy is lower along the boundary. They span 0.26 eV, or 14% of the largest.", "log10_rates": {"about": "The common logarithm of (kT/h) exp(−E/kT), per second, with that activation energy as E. The prefactor is assumed, and entropies and correlation are left out, so it may be off by a few powers of ten.", "at_100_C": {"easiest direction": {"r²SCAN": -23.0, "PBEsol": -25.2, "RPBE": -20.1, "spread": 5.1}, "perfect crystal": {"r²SCAN": -45.6, "PBEsol": -50.7, "RPBE": -42.1, "spread": 8.6}}, "at_400_C": {"easiest direction": {"r²SCAN": -6.8, "PBEsol": -8.0, "RPBE": -5.1, "spread": 2.9}, "perfect crystal": {"r²SCAN": -19.3, "PBEsol": -22.1, "RPBE": -17.3, "spread": 4.8}}}}, "structures": {"of": "the Ir vacancy, at the boundary, relaxed in r²SCAN", "cell_A": [[9.6125, 4.2988, 0.0], [0.0, 8.5976, 0.0], [0.0, 0.0, 26.6006]], "boundary_at_z_A": 13.3, "symbols": "Ir Ir Ir Ir Ir Ir Ir Ir Ir Ir Ir Ir Ir Ir Ir Ir Ir Ir Ir Ir Ir Ir Ir Ir Ir Ir Ir Ir Ir Ir Ir Ir Ir Ir Ir Ir Ir Ir Ir Ir Ir Ir Ir Ir Ir Ir Ir Ir Ir Ir Ir Ir Ir Ir Ir Ir Ir Ir Ir Ir Ir Ir Ir Ir Ir Ir Ir Ir Ir Ir Ir Ir Ir Ir Ir Ir Ir Ir Ir Ir Ir Ir Ir Ir Ir Ir Ir Ir Ir Ir Ir Ir Ir Ir Ir Ir Ir Ir Ir Ir Ir Ir Ir Ir Ir Ir Ir Ir Ir Ir Ir Ir Ir Ir Ir Ir Ir Ir Ir Ir Ir Ir Ir Ir Ir Ir Ir Ir Ir Ir Ir Ir Ir Ir Ir Ir Ir Ir Ir Ir Ir Ir Ir Ir Ir Ir Ir Ir Ir", "lowest_form_A": [[3.84, 0.48, 1.17], [3.84, 3.02, 1.84], [3.84, 3.0, 24.7], [3.84, 0.45, 25.37], [1.92, 2.21, 26.58], [5.77, 4.78, 1.17], [5.77, 7.32, 1.84], [5.77, 7.3, 24.7], [5.77, 4.75, 25.37], [3.84, 6.51, 26.58], [7.69, 9.08, 1.17], [7.69, 11.62, 1.84], [7.69, 11.59, 24.7], [7.69, 9.05, 25.37], [5.77, 10.81, 26.58], [9.61, 4.78, 1.17], [9.61, 7.32, 1.84], [9.61, 7.3, 24.7], [9.61, 4.75, 25.37], [7.69, 6.51, 26.58], [11.54, 9.08, 1.17], [11.54, 11.62, 1.84], [11.54, 11.59, 24.7], [11.54, 9.05, 25.37], [9.61, 10.81, 26.58], [1.92, 1.3, 2.75], [1.92, 3.86, 3.65], [3.84, 2.16, 4.47], [1.92, 0.44, 5.34], [1.92, 3.01, 6.24], [3.84, 1.31, 7.07], [3.84, 3.88, 7.93], [1.95, 2.16, 8.8], [3.84, 3.02, 10.49], [1.94, 1.31, 11.38], [1.92, 3.87, 12.05], [3.84, 2.11, 13.22], [1.92, 3.82, 14.46], [1.92, 1.28, 15.11], [3.85, 3.0, 16.03], [3.85, 0.42, 16.89], [1.93, 2.13, 17.74], [3.85, 3.86, 18.61], [3.84, 1.28, 19.51], [1.92, 2.98, 20.3], [1.92, 0.4, 21.2], [3.84, 2.13, 22.08], [1.92, 3.83, 22.89], [1.92, 1.27, 23.78], [3.84, 5.6, 2.75], [3.84, 8.17, 3.65], [5.76, 6.46, 4.46], [3.84, 4.74, 5.33], [3.84, 7.34, 6.26], [5.76, 5.61, 7.02], [5.74, 8.21, 7.94], [3.84, 6.5, 8.8], [5.77, 4.79, 9.59], [5.75, 7.36, 10.48], [3.84, 5.65, 11.38], [3.84, 8.26, 11.95], [5.79, 6.37, 13.29], [3.85, 8.11, 14.39], [3.85, 5.58, 15.12], [5.76, 7.29, 16.02], [5.77, 4.74, 16.93], [3.84, 6.44, 17.73], [5.76, 8.16, 18.61], [5.77, 5.58, 19.52], [3.85, 7.29, 20.3], [3.84, 4.7, 21.2], [5.77, 6.43, 22.08], [3.84, 8.13, 22.89], [3.84, 5.57, 23.78], [5.77, 9.9, 2.75], [5.77, 12.46, 3.65], [7.7, 10.76, 4.47], [5.77, 9.04, 5.34], [5.77, 11.61, 6.24], [7.7, 9.9, 7.02], [7.69, 12.5, 7.92], [5.74, 10.75, 8.8], [7.66, 9.08, 9.58], [7.69, 11.63, 10.48], [5.75, 9.91, 11.38], [5.78, 12.46, 12.05], [7.68, 10.7, 13.26], [5.77, 12.42, 14.46], [5.77, 9.88, 15.11], [7.69, 11.6, 16.04], [7.69, 9.04, 16.93], [5.76, 10.73, 17.74], [7.69, 12.46, 18.61], [7.69, 9.88, 19.52], [5.77, 11.58, 20.3], [5.77, 9.0, 21.2], [7.69, 10.73, 22.08], [5.77, 12.43, 22.89], [5.77, 9.87, 23.78], [7.69, 5.6, 2.75], [7.69, 8.16, 3.64], [9.61, 6.46, 4.47], [7.69, 4.74, 5.33], [7.68, 7.32, 6.23], [9.61, 5.6, 7.02], [9.62, 8.2, 7.92], [7.69, 6.48, 8.79], [9.64, 4.78, 9.58], [9.62, 7.33, 10.48], [7.68, 5.62, 11.39], [7.7, 8.18, 12.06], [9.62, 6.4, 13.26], [7.69, 8.11, 14.46], [7.7, 5.58, 15.13], [9.62, 7.3, 16.04], [9.62, 4.74, 16.93], [7.69, 6.44, 17.74], [9.61, 8.16, 18.61], [9.61, 5.58, 19.52], [7.69, 7.29, 20.3], [7.69, 4.7, 21.2], [9.61, 6.43, 22.08], [7.69, 8.13, 22.89], [7.69, 5.57, 23.78], [9.61, 9.9, 2.75], [9.62, 12.46, 3.64], [11.54, 10.76, 4.46], [9.62, 9.04, 5.33], [9.62, 11.62, 6.23], [11.54, 9.91, 7.02], [11.56, 12.51, 7.94], [9.61, 10.78, 8.79], [11.53, 9.09, 9.59], [11.55, 11.66, 10.48], [9.62, 9.92, 11.39], [9.6, 12.47, 12.06], [11.51, 10.67, 13.29], [9.61, 12.41, 14.46], [9.61, 9.88, 15.13], [11.54, 11.59, 16.02], [11.53, 9.04, 16.93], [9.62, 10.74, 17.74], [11.54, 12.46, 18.61], [11.54, 9.88, 19.52], [9.62, 11.59, 20.3], [9.61, 9.0, 21.2], [11.54, 10.73, 22.08], [9.61, 12.43, 22.89], [9.61, 9.87, 23.78]], "top_of_the_easiest_route_A": [[3.84, 0.48, 1.17], [3.84, 3.02, 1.84], [3.84, 3.0, 24.7], [3.84, 0.45, 25.37], [1.92, 2.21, 26.58], [5.77, 4.78, 1.17], [5.77, 7.32, 1.84], [5.77, 7.3, 24.7], [5.77, 4.75, 25.37], [3.84, 6.51, 26.58], [7.69, 9.08, 1.17], [7.69, 11.62, 1.84], [7.69, 11.59, 24.7], [7.69, 9.05, 25.37], [5.77, 10.81, 26.58], [9.61, 4.78, 1.17], [9.61, 7.32, 1.84], [9.61, 7.3, 24.7], [9.61, 4.75, 25.37], [7.69, 6.51, 26.58], [11.54, 9.08, 1.17], [11.54, 11.62, 1.84], [11.54, 11.59, 24.7], [11.54, 9.05, 25.37], [9.61, 10.81, 26.58], [1.92, 1.3, 2.75], [1.91, 3.86, 3.65], [3.83, 2.16, 4.46], [1.91, 0.44, 5.33], [1.9, 3.03, 6.25], [3.82, 1.32, 7.02], [3.82, 3.91, 7.94], [1.9, 2.19, 8.82], [3.82, 0.49, 9.61], [3.81, 3.06, 10.54], [1.89, 1.34, 11.44], [1.85, 3.84, 12.18], [3.81, 2.17, 13.34], [1.93, 1.28, 15.16], [3.86, 2.97, 16.06], [3.87, 0.42, 16.92], [1.93, 2.13, 17.72], [3.87, 3.86, 18.6], [3.86, 1.27, 19.52], [1.94, 2.98, 20.29], [1.93, 0.4, 21.2], [3.85, 2.13, 22.08], [1.93, 3.83, 22.89], [1.93, 1.27, 23.78], [3.84, 5.6, 2.76], [3.84, 8.16, 3.65], [5.76, 6.46, 4.46], [3.83, 4.74, 5.34], [3.82, 7.32, 6.25], [5.75, 5.62, 7.02], [5.74, 8.21, 7.93], [3.81, 6.48, 8.82], [5.74, 4.79, 9.61], [5.74, 7.35, 10.5], [3.82, 5.62, 11.48], [3.82, 8.18, 12.08], [5.8, 6.45, 13.29], [3.9, 8.08, 14.49], [2.66, 4.48, 14.42], [5.76, 7.25, 16.02], [5.79, 4.74, 16.93], [3.88, 6.42, 17.73], [5.8, 8.15, 18.61], [5.8, 5.58, 19.5], [3.86, 7.28, 20.3], [3.86, 4.7, 21.2], [5.78, 6.43, 22.08], [3.85, 8.12, 22.88], [3.85, 5.57, 23.79], [5.76, 9.9, 2.75], [5.76, 12.46, 3.65], [7.68, 10.76, 4.46], [5.75, 9.04, 5.34], [5.74, 11.63, 6.25], [7.67, 9.92, 7.02], [7.67, 12.5, 7.93], [5.72, 10.78, 8.81], [7.66, 9.09, 9.61], [7.65, 11.65, 10.49], [5.73, 9.94, 11.44], [5.74, 12.5, 12.09], [7.67, 10.72, 13.29], [5.75, 12.42, 14.5], [5.79, 9.88, 15.15], [7.72, 11.59, 16.02], [7.72, 9.03, 16.92], [5.8, 10.72, 17.75], [7.71, 12.45, 18.62], [7.71, 9.87, 19.52], [5.78, 11.58, 20.3], [5.79, 9.0, 21.21], [7.7, 10.73, 22.08], [5.78, 12.43, 22.89], [5.77, 9.87, 23.78], [7.68, 5.6, 2.75], [7.68, 8.16, 3.65], [9.6, 6.46, 4.46], [7.68, 4.74, 5.34], [7.67, 7.33, 6.24], [9.6, 5.62, 7.02], [9.59, 8.2, 7.94], [7.66, 6.48, 8.79], [9.59, 4.78, 9.6], [9.57, 7.33, 10.53], [7.65, 5.62, 11.39], [7.64, 8.17, 12.08], [9.58, 6.36, 13.26], [7.73, 8.11, 14.48], [7.68, 5.58, 15.13], [9.67, 7.28, 15.97], [9.64, 4.73, 16.93], [7.74, 6.43, 17.74], [9.64, 8.15, 18.61], [9.63, 5.57, 19.52], [7.71, 7.28, 20.29], [7.7, 4.7, 21.21], [9.62, 6.43, 22.08], [7.7, 8.13, 22.89], [7.7, 5.57, 23.78], [9.61, 9.9, 2.76], [9.6, 12.46, 3.65], [11.52, 10.76, 4.46], [9.6, 9.04, 5.34], [9.6, 11.62, 6.25], [11.51, 9.91, 7.05], [11.51, 12.51, 7.93], [9.59, 10.78, 8.81], [11.5, 9.06, 9.68], [11.51, 11.64, 10.52], [9.56, 9.91, 11.44], [9.55, 12.47, 12.06], [11.51, 10.94, 13.19], [9.64, 12.45, 14.48], [9.69, 9.86, 15.12], [11.6, 11.56, 16.0], [11.58, 9.02, 16.9], [9.63, 10.71, 17.73], [11.56, 12.44, 18.61], [11.56, 9.87, 19.48], [9.63, 11.58, 20.28], [9.63, 9.0, 21.2], [11.55, 10.72, 22.08], [9.62, 12.43, 22.89], [9.62, 9.87, 23.78]]}, "run_times": ["search for forms and paths on the learned potential PET-MAD, 2 runs (149 to 151 atoms): 482 to 1,118 s each on 16 vCPUs (Intel Xeon).", "r²SCAN relaxations of forms, paths and saddles in the DFT code, 22 runs (149 to 151 atoms): 273 to 4,605 s each on 16 vCPUs (AMD EPYC, AMD EPYC 9755, Intel Xeon, Intel Xeon 6975P-C).", "search for forms and paths on the learned potential PET-MAD, 14 runs (107 to 151 atoms): 2 to 502 s each on 8 vCPUs (AMD EPYC, Intel Xeon).", "r²SCAN single point, with a search for lower electronic states, in the DFT code, 20 runs (109 to 151 atoms): 43 to 79 s each on one H100.", "PBEsol stresses of the perfect crystal, for its lattice, in the DFT code (1 atoms): 5 s on 16 vCPUs (AMD EPYC).", "PBEsol single point, with a search for lower electronic states, in the DFT code, 7 runs (149 to 151 atoms): 22 to 27 s each on one H100.", "RPBE stresses of the perfect crystal, for its lattice, in the DFT code (1 atoms): 5 s on 16 vCPUs (AMD EPYC).", "RPBE single point, with a search for lower electronic states, in the DFT code (149 atoms): 423 s on 16 vCPUs (Intel Xeon).", "RPBE single point, with a search for lower electronic states, in the DFT code, 6 runs (149 to 151 atoms): 24 to 37 s each on one H100.", "r²SCAN single point, with a search for lower electronic states, in the DFT code, 6 runs (107 to 150 atoms): 40 to 64 s each on one H200.", "PBEsol single point, with a search for lower electronic states, in the DFT code (150 atoms): 23 s on one H200.", "RPBE single point, with a search for lower electronic states, in the DFT code (150 atoms): 28 s on one H200.", "r²SCAN relaxations of forms, paths and saddles in the DFT code, 5 runs (107 to 109 atoms): 592 to 1,720 s each on 8 vCPUs (AMD EPYC).", "PBEsol single point, with a search for lower electronic states, in the DFT code, 5 runs (107 to 109 atoms): 218 to 242 s each on 8 vCPUs (AMD EPYC, Intel Xeon).", "RPBE single point, with a search for lower electronic states, in the DFT code, 5 runs (107 to 109 atoms): 185 to 425 s each on 8 vCPUs (AMD EPYC)."]}